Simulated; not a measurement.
{"series": "Pairs of Ti on a site of Zr with a defect on a site of Zr in monoclinic ZrO2, at the charge 0", "what_changes": "the partner", "about": "These values are gathered from the members' own records, and the series may have further members that aren't given here. A pair of members is compared in the methods that have both. The methods disagree on it if two put it in opposite orders, each by more than any stated margin, and it's otherwise too close to tell if one is within that margin. Signs are counted likewise. A percentage is null where the mean size is within the margin. Agreement between methods doesn't show that they're right.", "quantities": [{"quantity": "the relaxation volume, in Å³", "methods_and_checks": ["Plane-wave PAW DFT, from supercells' stresses, with each method on its own lattice. Against measurements, and as a share of their mean size, HSE06 missed the volumes of 12 dopants in Si, Ge, GaAs and diamond by 20% on average, the pressure shifts of 16 levels in Si, Ge, GaAs and InP by 19%, and the traceless dipoles of 6 defects in Si and diamond by 26%, with every clear sign right. Most of those levels' shifts are largely the band's own. No other host was checked, and so no oxide or nitride."], "members": [{"member": "Mg on a site of Zr", "HSE06": -5.6, "DD-r²SCAN": -4.8, "r²SCAN": -4.9}, {"member": "Si on a site of Zr", "HSE06": -3.1, "DD-r²SCAN": -2.3, "r²SCAN": -2.2}], "agreement": {"margin": 0.7, "all methods": {"on_each_member's_sign": {"agree": 2, "disagree": 0}, "on_each_pair's_order": {"agree": 1, "disagree": 0}}, "DD-r²SCAN against HSE06": {"on_each_member's_sign": {"agree": 2, "disagree": 0}, "on_each_pair's_order": {"agree": 1, "disagree": 0}, "mean_difference": 0.8, "mean_absolute_difference_as_percent_of_the_mean_size": 18.4, "mean_absolute_difference_in_changes_between_members_as_percent_of_their_mean_size": 0.0}, "r²SCAN against HSE06": {"on_each_member's_sign": {"agree": 2, "disagree": 0}, "on_each_pair's_order": {"agree": 1, "disagree": 0}, "mean_difference": 0.8, "mean_absolute_difference_as_percent_of_the_mean_size": 18.4, "mean_absolute_difference_in_changes_between_members_as_percent_of_their_mean_size": 8.0}}}]}